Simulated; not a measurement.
{"formula": "Nb2MoS6", "space_group": "C2/m", "property": "orbital make-up of the electronic states", "method": {"name": "r²SCAN+rVV10, with Löwdin's projections of the states", "program": "our DFT code", "known_error": "In our tests on 61 crystals, our DFT code and VASP agreed within 0.05 eV on a centre and 1 point on a share nine times in ten, but another choice of orbitals often changes a share by 10 to 60% of itself, and typically moves a centre by 0.1 eV, or by 0.3 for an early metal's d and 0.7 for a metal's p."}, "notes": ["Our DFT code projects the states on free atoms' orbitals, made orthogonal by Löwdin's method, and our own script averages over energy, so counts and shares are approximate.", "A shell's centre is the mean energy of the middle 80% of its filled states, over all its element's atoms, and its marks are the means around their 10% and 90% points. Its count includes its share of the bonds, so a formally empty shell has one too.", "Energies are from the Fermi level, and states are counted down to −17 eV. A shell may have gaps between its marks, so its centre is a mean and needn't be a level. Weight in a distant band can pull a mark far out, and the centre too.", "Densities of states are of both spins, and are converged to about 5%, except beside narrow peaks and in dips. Those at the Fermi level are averaged over about 0.1 eV, so beside a steep edge they take in its tail.", "The rest of the states lies in shells that aren't named, such as most elements' outer s, or in no orbital, as between the atoms. Most metals' empty p shells aren't projected on, so their neighbours' counts and shares take in part of that weight."], "structure": {"cell": {"a": 15.617, "b": 3.363, "c": 7.102, "beta": 109.52}, "sites": [["Mo", "2a", 0, 0, 0], ["Nb", "4i", 0.3505, 0, 0.701], ["S", "4i", 0.1674, 0, 0.071], ["S", "4i", 0.1718, 0, 0.5687], ["S", "4i", 0.5085, 0, 0.754]], "relaxed_in": "r²SCAN+rVV10", "starting_structure": "a guess, made by putting other elements into a known structure and scaling its cell"}, "values": {"filled_shells": {"Mo 4d": {"electrons_per_atom": 5.2, "centre_eV": -3.05, "lower_mark_eV": null, "upper_mark_eV": -0.4}, "Nb 4d": {"electrons_per_atom": 3.9, "centre_eV": null, "lower_mark_eV": null, "upper_mark_eV": -0.9}, "S 3p": {"electrons_per_atom": 4.4, "centre_eV": -3.35, "lower_mark_eV": -5.4, "upper_mark_eV": -1.2}}, "states_at_the_fermi_level_per_eV_per_atom": 0.3, "mean_states_per_eV_per_atom_in_ranges_from_the_fermi_level": {"−1.5 to 0 eV": 0.48, "−0.3 to 0 eV": 0.36, "0 to 0.3 eV": 0.29, "0 to 1.5 eV": 0.39}, "shares_at_the_fermi_level_percent": {"S 3p": 41, "Mo 4d": 28, "Nb 4d": 27, "the rest": 3}, "states_at_the_fermi_level_per_eV_per_atom_of_its_element": {"Mo 4d": 0.76, "Nb 4d": 0.36, "S 3p": 0.19}}, "ground_state": {"method": "r²SCAN+rVV10", "program": "our DFT code", "energy_above_hull_meV_per_atom": 95, "magnetic_order": "none"}, "notes_on_the_results": {"notes": ["Part of Nb 4d lies far down, among the s bands, which pull its lower mark down to −9.8 eV, and can pull its centre too, which comes out at −3.77 eV, so neither is given as a value.", "Part of Mo 4d lies far down, among the s bands, which pull its lower mark down to −7.7 eV, so that isn't given as a value.", "Within 1.5 eV of the Fermi level the density of states, per eV and atom and averaged over about 0.1 eV, is highest (0.88) at +1.40 eV. Within 1.5 eV of the Fermi level it is lowest (0.24) at +0.45 eV."]}, "run_times": {"this_property": ["Our DFT code, r²SCAN+rVV10 single point with density of states (9 atoms, 726 k-points, 4,000-point k-mesh for the density of states): 53 s on 16 vCPUs (AMD EPYC)."]}}